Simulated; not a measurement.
{"material": "Pnma Ru₂Si(010) on Cmc2₁ Si₂N₂O(110)", "family": "metals on semiconductors and insulators", "design": {"substrate": "Si2N2O", "film": "Ru2Si", "fit": 1}, "method": "One abrupt interface between two stoichiometric slabs in vacuum, at 0 K, with the film strained to the substrate. Indices are on the axes of each space group's standard setting. Each crystal was relaxed beforehand in r²SCAN+rVV10 in VASP. The learned potential PET-MAD ranked its faces and endings, and with D3 chose the arrangement, and but for magnetic metals and some other magnets set the film's thinning and inner displacements and each slab's far face, which DFT holds as they are. r²SCAN+rVV10 in our DFT code (PAW, 480 eV, dipole correction) relaxed up to 6 Å on each side of the interface, and the same atoms of each slab alone, for up to three pairs of endings. The values are those of the pair with the highest work of separation less the cost of its two cuts, which is the potential's less what the bare slabs gain in DFT. Band edges are those of the unstrained bulk crystals in HSE06, plus any spin–orbit shift from r²SCAN in VASP, lined up by the atoms' potentials in each slab's middle, and followed to the interface along any field there.", "check_against_measurements": {"summary": "The barriers were compared with published measurements on 249 pairs, whatever face was measured and with a pair's two barriers related by its measured gap, and were 0.45 eV off for electrons and 0.53 for holes (root mean square), with the largest misses on wide gaps. Their differences between two substrates under one metal beat predicting none, though for electrons only narrowly without the gaps of over 5 eV, but those between two metals on one substrate didn't: they were 0.44 eV off against 0.38, though 70% of those measured at 0.2 eV or more had the right sign. The works were compared with those of 62 pairs, mostly from liquid drops on ceramics or glass and then raised by 28% (the median by which the solid metals' calculated surface energies exceed their liquids' measured surface tensions), and were 0.76 J/m² too high on average, most of all on nitrides, SiC and diamond, and their differences were worse than predicting none (1.04 against 0.54 J/m²). The dipole is unchecked. Where two metals' barriers were calculated to differ by 0.65 eV or more, the measured difference was typically a third of that, so a ranking of metals is the calculation's, and may not hold in real contacts. The 25 electron barriers that were calculated at 0.6 eV or less, with 1.5 eV or more for holes, were 0.5 eV too low on average. About a fifth of the library was added after this comparison: most of its magnets, ordered alloys and semimetals, every crystal of over 24 atoms, and those with Pr, Nd or a noble gas. Eleven electron barriers with those metals, seven of them Cr's, were then 0.77 eV off, or 0.43 without Cr on BN, which was 2.2 eV too low. Three more were stopped unfinished.", "properties": {"electron barrier": {"bar": "missed, with an error in a change of substrate of 0.63 eV, against a bar of 0.40 and 1.31 for predicting no change", "least_change_taken_as_resolved": "0.65 eV"}, "hole barrier": {"bar": "missed, with an error in a change of substrate of 0.80 eV, against a bar of 0.40 and 1.71 for predicting no change", "least_change_taken_as_resolved": "0.8 eV"}}, "failed": {"a barrier's change between two metals on one substrate": "an error of 0.44 eV, against a bar of 0.40 and 0.38 for predicting no change", "work of separation": "an error in a change of 1.04 J/m², against a bar of 0.45 and 0.54 for predicting no change"}}, "known_limit": "Against measurements of liquid metals on crystals with a gap, this method's works of separation did worse than predicting no change. They are those of ideal, clean faces, and can be many times the measured ones, above all on diamond, SiC and nitrides.", "warnings": ["Nothing tests how far the two crystals would react in time, or whether this interface could be grown. Other faces, endings or oxygen contents can give very different values."], "substrate": {"formula": "Si2N2O", "space_group": "Cmc2_1", "lattice_lengths_A": [8.874, 5.489, 4.849], "face": "(110)", "cells_in_the_ending": 1, "outer_planes_before_relaxing": "SiN, O at 0.6 Å, N at 1.2 Å, Si₂ at 1.6 Å", "on_the_relaxed_bare_face": "each element's outermost atom lies at a depth of 0.0 Å for N, 0.4 Å for Si and 0.5 Å for O", "hse06_gap_eV": 6.65, "r2scan_rvv10_gap_without_spin_orbit_coupling_eV": 5.54, "spin_orbit_coupling_included": false, "bare_ionisation_energy_eV": 7.83, "bare_electron_affinity_eV": 1.18}, "film": {"formula": "Ru2Si", "space_group": "Pnma", "lattice_lengths_A": [5.26, 4.004, 7.383], "face": "(010)", "cells_in_the_ending": 1, "outer_planes_before_relaxing": "Ru₄Si₂, Ru₄Si₂ at 2.0 Å", "on_the_relaxed_bare_face": "each element's outermost atom lies at a depth of 0.0 Å for Si and 0.0 Å for Ru", "note": "The lattice lengths are the unstrained crystal's, and the bare levels the strained film's.", "bare_work_function_eV": 4.91}, "fit": "2 cells of Ru₂Si(010) on 3 of Si₂N₂O(110), with [100] along [1-10], in 75.9 Å² and 192 atoms; the film is strained by −0.8% and −1.5% in the plane and +1.5% along its normal", "values": {"electron_barrier_eV": 4.03, "hole_barrier_eV": 2.62, "work_of_separation_J_per_m2": 2.07, "shortest_distance_across_A": 1.79, "interface_dipole_eV": -0.3}, "standard_errors": {}, "definitions": {"electron_barrier_eV": "The substrate's conduction edge less the Fermi level.", "hole_barrier_eV": "The Fermi level less the substrate's valence edge.", "work_of_separation_J_per_m2": "The energy to part the interface into two relaxed slabs, with the film still strained.", "shortest_distance_across_A": "The shortest distance between an atom of the substrate and one of the film.", "interface_dipole_eV": "How far joining raises the film's levels against the substrate's, from where a common vacuum level puts them."}, "search": ["the learned potential PET-MAD, with D3's dispersion, relaxed 32 placings, and has a work of separation of 2.23 J/m² for this one", "Si₂N₂O ends, before relaxing and in one cell of its face, in SiN, O at 0.6 Å, N at 1.2 Å, Si₂ at 1.6 Å", "Ru₂Si ends, before relaxing and in one cell of its face, in Ru₄Si₂, Ru₄Si₂ at 2.0 Å"], "other_endings": [], "bonding": "shortest distance across 1.79 Å (Si–N, the film's atom first); contacts within 1.17 times their covalent radii and 0.7 Å of both atoms' shortest: Si–N 1.3 per nm² at 1.79 Å, Ru–N 4.0 per nm² at 2.05–2.20 Å, Ru–Si 6.6 per nm² at 2.34–2.71 Å, Si–Si 1.3 per nm² at 2.44 Å", "structure": {"cell_A": [[0.0, 5.217, 0.0], [-14.547, 0.0, 0.0], [0.0, 0.0, 43.2]], "symbols": "N Si O N Si Si N O Si N N Si O N Si Si N O Si N N Si O N Si Si N O Si N N Si O N Si Si N O Si N N Si O N Si Si N O Si N N Si O N Si Si N O Si N N Si O N Si Si N O Si N N Si O N Si Si N O Si N N Si O N Si Si N O Si N N Si O N Si Si N O Si N N Si O N Si Si N O Si N N Si O N Si Si N O Si N Ru Ru Ru Ru Si Si Ru Ru Ru Ru Si Si Ru Ru Ru Ru Si Si Ru Ru Ru Ru Si Si Ru Ru Ru Ru Si Si Ru Ru Ru Ru Si Si Ru Ru Ru Ru Si Si Ru Ru Ru Ru Si Si Ru Ru Ru Ru Si Si Ru Ru Ru Ru Si Si Ru Ru Ru Ru Si Si Ru Ru Ru Ru Si Si", "substrate_atoms": 120, "positions_from_the_learned_potential_A": [[-8.97, 2.26, 7.0], [-7.47, 2.62, 7.42], [-6.88, 4.1, 7.53], [-6.52, 1.46, 8.16], [-4.82, 1.68, 8.4], [-7.27, 0.01, 8.68], [-8.95, 0.19, 8.97], [-9.48, 2.77, 9.64], [-4.85, 4.31, 10.09], [-6.53, 4.71, 10.15], [-8.95, 4.51, 11.63], [-7.28, 4.88, 11.69], [-7.02, 1.17, 12.22], [-6.52, 3.77, 12.78], [-4.85, 4.01, 13.1], [-7.27, 2.33, 13.34], [-8.95, 2.56, 13.65], [-9.44, 5.16, 14.21], [-4.85, 1.45, 14.75], [-6.52, 1.84, 14.81], [-8.95, 1.61, 16.29], [-7.27, 1.99, 16.36], [-7.02, 3.5, 16.89], [-6.52, 0.89, 17.45], [-4.85, 1.12, 17.77], [-7.27, 4.66, 18.0], [-8.95, 4.89, 18.32], [-9.44, 2.27, 18.88], [-4.85, 3.78, 19.41], [-6.52, 4.18, 19.49], [-8.94, 3.95, 20.93], [-7.26, 4.32, 21.03], [-6.98, 0.59, 21.61], [-6.52, 3.21, 22.14], [-4.84, 3.41, 22.42], [-7.27, 1.76, 22.71], [-8.95, 1.99, 22.9], [-9.31, 4.62, 23.48], [-4.87, 0.87, 24.09], [-6.53, 1.29, 24.21], [-4.12, 2.26, 7.0], [-2.62, 2.62, 7.42], [-2.03, 4.1, 7.53], [-1.67, 1.46, 8.16], [-14.52, 1.68, 8.4], [-2.42, 0.01, 8.68], [-4.1, 0.19, 8.97], [-4.63, 2.77, 9.64], [-0.0, 4.31, 10.09], [-1.68, 4.71, 10.15], [-4.1, 4.51, 11.63], [-2.43, 4.88, 11.69], [-2.17, 1.17, 12.22], [-1.68, 3.77, 12.78], [-0.0, 4.01, 13.1], [-2.43, 2.33, 13.34], [-4.1, 2.56, 13.65], [-4.59, 5.16, 14.21], [-0.0, 1.45, 14.75], [-1.68, 1.84, 14.81], [-4.1, 1.61, 16.29], [-2.43, 1.99, 16.36], [-2.17, 3.5, 16.89], [-1.68, 0.89, 17.45], [-0.0, 1.12, 17.77], [-2.43, 4.66, 18.0], [-4.1, 4.89, 18.32], [-4.59, 2.27, 18.88], [-0.01, 3.78, 19.42], [-1.68, 4.17, 19.48], [-4.1, 3.93, 20.95], [-2.43, 4.37, 21.02], [-2.21, 0.7, 21.46], [-1.69, 3.29, 22.15], [-0.0, 3.51, 22.45], [-2.43, 1.8, 22.66], [-4.12, 1.97, 22.98], [-4.51, 4.58, 23.53], [-0.03, 0.98, 24.12], [-1.68, 1.27, 24.04], [-13.82, 2.26, 7.0], [-12.32, 2.62, 7.42], [-11.73, 4.1, 7.53], [-11.37, 1.46, 8.16], [-9.67, 1.68, 8.4], [-12.12, 0.01, 8.68], [-13.8, 0.19, 8.97], [-14.33, 2.77, 9.64], [-9.7, 4.31, 10.09], [-11.38, 4.71, 10.15], [-13.8, 4.51, 11.63], [-12.13, 4.88, 11.69], [-11.87, 1.17, 12.22], [-11.37, 3.77, 12.78], [-9.7, 4.01, 13.1], [-12.12, 2.33, 13.34], [-13.8, 2.56, 13.65], [-14.29, 5.16, 14.21], [-9.7, 1.45, 14.75], [-11.37, 1.84, 14.81], [-13.8, 1.61, 16.29], [-12.12, 1.99, 16.36], [-11.87, 3.5, 16.89], [-11.37, 0.89, 17.45], [-9.7, 1.12, 17.77], [-12.12, 4.66, 18.0], [-13.8, 4.89, 18.32], [-14.29, 2.27, 18.88], [-9.7, 3.79, 19.41], [-11.37, 4.17, 19.48], [-13.8, 3.92, 20.95], [-12.13, 4.35, 21.02], [-11.96, 0.69, 21.46], [-11.37, 3.26, 22.14], [-9.68, 3.46, 22.4], [-12.14, 1.79, 22.65], [-13.77, 2.11, 23.08], [-14.18, 4.71, 23.49], [-9.67, 0.9, 24.03], [-11.38, 1.12, 24.03], [-2.74, 0.05, 36.11], [-3.21, 2.66, 36.11], [-5.42, 0.93, 36.19], [-7.81, 3.53, 36.2], [-7.84, 1.03, 36.18], [-5.38, 3.65, 36.18], [-6.87, 5.16, 34.12], [-6.35, 2.55, 34.12], [-4.26, 4.37, 34.19], [-1.68, 1.76, 34.19], [-1.78, 4.17, 34.2], [-4.17, 1.56, 34.2], [-2.68, 0.08, 32.15], [-3.27, 2.69, 32.16], [-5.28, 0.85, 32.13], [-7.95, 3.46, 32.14], [-7.73, 1.06, 32.14], [-5.49, 3.66, 32.14], [-6.91, 5.15, 30.14], [-6.3, 2.55, 30.14], [-4.33, 4.38, 30.11], [-1.65, 1.74, 30.13], [-1.87, 4.16, 30.14], [-4.11, 1.57, 30.1], [-2.71, 0.09, 28.17], [-3.25, 2.74, 28.15], [-5.37, 0.93, 28.04], [-7.81, 3.47, 28.08], [-7.79, 1.04, 28.07], [-5.41, 3.78, 27.91], [-6.94, 0.04, 26.0], [-6.43, 2.65, 25.91], [-4.15, 4.67, 25.94], [-1.82, 1.59, 26.06], [-1.82, 4.05, 26.18], [-4.21, 1.88, 26.21], [-10.01, 0.05, 36.11], [-10.48, 2.66, 36.11], [-12.69, 0.93, 36.19], [-0.53, 3.53, 36.2], [-0.57, 1.03, 36.18], [-12.65, 3.65, 36.18], [-14.15, 5.16, 34.12], [-13.63, 2.55, 34.12], [-11.54, 4.37, 34.19], [-8.96, 1.76, 34.19], [-9.05, 4.17, 34.2], [-11.45, 1.56, 34.2], [-9.96, 0.08, 32.15], [-10.54, 2.69, 32.16], [-12.55, 0.85, 32.13], [-0.67, 3.46, 32.14], [-0.46, 1.06, 32.14], [-12.77, 3.66, 32.14], [-14.17, 5.11, 30.08], [-13.59, 2.49, 30.11], [-11.59, 4.35, 30.14], [-8.91, 1.77, 30.14], [-9.13, 4.15, 30.12], [-11.37, 1.52, 30.13], [-9.98, 0.05, 28.19], [-10.53, 2.64, 28.21], [-12.54, 0.85, 28.0], [-0.66, 3.39, 28.12], [-0.49, 0.99, 28.04], [-12.72, 3.63, 28.09], [-14.1, 5.01, 26.15], [-13.71, 2.48, 26.1], [-11.45, 4.15, 26.13], [-9.15, 1.73, 26.15], [-9.04, 4.2, 26.19], [-11.57, 1.54, 25.77]], "relaxed_positions_A": [[-8.97, 2.26, 7.0], [-7.47, 2.62, 7.42], [-6.88, 4.1, 7.53], [-6.52, 1.46, 8.16], [-4.82, 1.68, 8.4], [-7.27, 0.01, 8.68], [-8.95, 0.19, 8.97], [-9.48, 2.77, 9.64], [-4.85, 4.31, 10.09], [-6.53, 4.71, 10.15], [-8.95, 4.51, 11.63], [-7.28, 4.88, 11.69], [-7.02, 1.17, 12.22], [-6.52, 3.77, 12.78], [-4.85, 4.01, 13.1], [-7.27, 2.33, 13.34], [-8.95, 2.56, 13.65], [-9.44, 5.16, 14.21], [-4.85, 1.45, 14.75], [-6.52, 1.84, 14.81], [-8.95, 1.61, 16.29], [-7.27, 1.99, 16.36], [-7.02, 3.5, 16.89], [-6.52, 0.89, 17.45], [-4.85, 1.12, 17.77], [-7.27, 4.66, 18.0], [-8.95, 4.89, 18.32], [-9.44, 2.27, 18.88], [-4.85, 3.78, 19.41], [-6.52, 4.18, 19.49], [-8.94, 3.95, 20.94], [-7.26, 4.31, 21.05], [-6.97, 0.58, 21.65], [-6.52, 3.2, 22.15], [-4.84, 3.41, 22.41], [-7.27, 1.75, 22.74], [-8.95, 1.99, 22.93], [-9.32, 4.61, 23.48], [-4.86, 0.86, 24.09], [-6.52, 1.29, 24.26], [-4.12, 2.26, 7.0], [-2.62, 2.62, 7.42], [-2.03, 4.1, 7.53], [-1.67, 1.46, 8.16], [-14.52, 1.68, 8.4], [-2.42, 0.01, 8.68], [-4.1, 0.19, 8.97], [-4.63, 2.77, 9.64], [-0.0, 4.31, 10.09], [-1.68, 4.71, 10.15], [-4.1, 4.51, 11.63], [-2.43, 4.88, 11.69], [-2.17, 1.17, 12.22], [-1.68, 3.77, 12.78], [-0.0, 4.01, 13.1], [-2.43, 2.33, 13.34], [-4.1, 2.56, 13.65], [-4.59, 5.16, 14.21], [-0.0, 1.45, 14.75], [-1.68, 1.84, 14.81], [-4.1, 1.61, 16.29], [-2.43, 1.99, 16.36], [-2.17, 3.5, 16.89], [-1.68, 0.89, 17.45], [-0.0, 1.12, 17.77], [-2.43, 4.66, 18.0], [-4.1, 4.89, 18.32], [-4.59, 2.27, 18.88], [-0.01, 3.78, 19.42], [-1.68, 4.17, 19.48], [-4.1, 3.93, 20.95], [-2.43, 4.38, 21.02], [-2.21, 0.71, 21.46], [-1.69, 3.3, 22.16], [-0.01, 3.52, 22.46], [-2.43, 1.81, 22.65], [-4.12, 1.98, 22.98], [-4.49, 4.58, 23.51], [-0.04, 0.97, 24.13], [-1.68, 1.28, 24.05], [-13.82, 2.26, 7.0], [-12.32, 2.62, 7.42], [-11.73, 4.1, 7.53], [-11.37, 1.46, 8.16], [-9.67, 1.68, 8.4], [-12.12, 0.01, 8.68], [-13.8, 0.19, 8.97], [-14.33, 2.77, 9.64], [-9.7, 4.31, 10.09], [-11.38, 4.71, 10.15], [-13.8, 4.51, 11.63], [-12.13, 4.88, 11.69], [-11.87, 1.17, 12.22], [-11.37, 3.77, 12.78], [-9.7, 4.01, 13.1], [-12.12, 2.33, 13.34], [-13.8, 2.56, 13.65], [-14.29, 5.16, 14.21], [-9.7, 1.45, 14.75], [-11.37, 1.84, 14.81], [-13.8, 1.61, 16.29], [-12.12, 1.99, 16.36], [-11.87, 3.5, 16.89], [-11.37, 0.89, 17.45], [-9.7, 1.12, 17.77], [-12.12, 4.66, 18.0], [-13.8, 4.89, 18.32], [-14.29, 2.27, 18.88], [-9.7, 3.78, 19.41], [-11.37, 4.17, 19.48], [-13.8, 3.93, 20.96], [-12.14, 4.36, 21.02], [-11.97, 0.7, 21.45], [-11.37, 3.27, 22.14], [-9.68, 3.45, 22.4], [-12.15, 1.79, 22.64], [-13.78, 2.11, 23.08], [-14.18, 4.71, 23.51], [-9.7, 0.89, 24.04], [-11.4, 1.13, 24.02], [-2.73, 0.04, 36.15], [-3.2, 2.65, 36.14], [-5.41, 0.93, 36.23], [-7.8, 3.53, 36.23], [-7.83, 1.03, 36.22], [-5.37, 3.64, 36.22], [-6.86, 5.15, 34.16], [-6.34, 2.54, 34.16], [-4.26, 4.36, 34.22], [-1.67, 1.75, 34.22], [-1.77, 4.16, 34.23], [-4.16, 1.55, 34.23], [-2.67, 0.08, 32.19], [-3.26, 2.68, 32.2], [-5.27, 0.84, 32.17], [-7.94, 3.45, 32.17], [-7.72, 1.05, 32.17], [-5.49, 3.65, 32.18], [-6.88, 5.17, 30.18], [-6.32, 2.56, 30.17], [-4.31, 4.38, 30.13], [-1.66, 1.74, 30.16], [-1.85, 4.18, 30.18], [-4.11, 1.57, 30.13], [-2.71, 0.09, 28.18], [-3.25, 2.72, 28.17], [-5.39, 0.91, 28.06], [-7.84, 3.47, 28.14], [-7.8, 1.03, 28.1], [-5.42, 3.74, 27.99], [-6.91, 0.01, 26.01], [-6.49, 2.7, 25.93], [-4.13, 4.62, 26.01], [-1.8, 1.64, 26.07], [-1.79, 4.08, 26.2], [-4.24, 1.87, 26.22], [-10.01, 0.04, 36.15], [-10.48, 2.65, 36.14], [-12.69, 0.93, 36.23], [-0.52, 3.53, 36.23], [-0.56, 1.03, 36.22], [-12.65, 3.64, 36.22], [-14.14, 5.15, 34.16], [-13.62, 2.54, 34.16], [-11.53, 4.36, 34.22], [-8.95, 1.75, 34.22], [-9.04, 4.16, 34.23], [-11.44, 1.55, 34.23], [-9.95, 0.08, 32.19], [-10.54, 2.68, 32.2], [-12.54, 0.84, 32.17], [-0.66, 3.45, 32.17], [-0.45, 1.05, 32.17], [-12.76, 3.65, 32.18], [-14.15, 5.14, 30.13], [-13.6, 2.53, 30.15], [-11.58, 4.34, 30.17], [-8.91, 1.77, 30.16], [-9.11, 4.18, 30.17], [-11.37, 1.53, 30.18], [-9.99, 0.03, 28.22], [-10.52, 2.62, 28.23], [-12.53, 0.88, 28.04], [-0.67, 3.42, 28.17], [-0.49, 1.0, 28.09], [-12.73, 3.65, 28.13], [-14.09, 5.04, 26.19], [-13.68, 2.52, 26.16], [-11.42, 4.19, 26.2], [-9.17, 1.69, 26.18], [-9.0, 4.18, 26.2], [-11.58, 1.54, 25.75]], "largest_force_eV_per_A": 0.064}, "run_times": ["structure search with the learned potential PET-MAD and D3 (192 atoms): 677 s on 16 vCPUs (AMD EPYC).", "r²SCAN+rVV10 potentials and edges of a bulk crystal in our DFT code (10 atoms): 12 s on 16 vCPUs (AMD EPYC).", "HSE06 band edges of a bulk crystal in our DFT code (10 atoms): 7 s on 16 vCPUs (AMD EPYC).", "r²SCAN+rVV10 relaxation of a slab in our DFT code, 3 runs (72 to 192 atoms): 122 to 628 s each on 16 vCPUs (Intel Xeon).", "r²SCAN+rVV10 single point of a slab in our DFT code, 3 runs (72 to 192 atoms): 45 to 229 s each on 16 vCPUs (Intel Xeon)."]}